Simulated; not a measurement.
{"material": "Cmce Ga(001) on Cmcm CaSO₄(001)", "family": "metals on semiconductors and insulators", "design": {"substrate": "CaSO4", "film": "Ga", "fit": 1}, "method": "One abrupt interface between two stoichiometric slabs in vacuum, at 0 K, with the film strained to the substrate. Indices are on the axes of each space group's standard setting. Each crystal was relaxed beforehand in r²SCAN+rVV10 in VASP. The learned potential PET-MAD ranked its faces and endings, and with D3 chose the arrangement, and but for magnetic metals and some other magnets set the film's thinning and inner displacements and each slab's far face, which DFT holds as they are. r²SCAN+rVV10 in our DFT code (PAW, 480 eV, dipole correction) relaxed up to 6 Å on each side of the interface, and the same atoms of each slab alone, for up to three pairs of endings. The values are those of the pair with the highest work of separation less the cost of its two cuts, which is the potential's less what the bare slabs gain in DFT. Band edges are those of the unstrained bulk crystals in HSE06, plus any spin–orbit shift from r²SCAN in VASP, lined up by the atoms' potentials in each slab's middle, and followed to the interface along any field there.", "check_against_measurements": {"summary": "The barriers were compared with published measurements on 249 pairs, whatever face was measured and with a pair's two barriers related by its measured gap, and were 0.45 eV off for electrons and 0.53 for holes (root mean square), with the largest misses on wide gaps. Their differences between two substrates under one metal beat predicting none, though for electrons only narrowly without the gaps of over 5 eV, but those between two metals on one substrate didn't: they were 0.44 eV off against 0.38, though 70% of those measured at 0.2 eV or more had the right sign. The works were compared with those of 62 pairs, mostly from liquid drops on ceramics or glass and then raised by 28% (the median by which the solid metals' calculated surface energies exceed their liquids' measured surface tensions), and were 0.76 J/m² too high on average, most of all on nitrides, SiC and diamond, and their differences were worse than predicting none (1.04 against 0.54 J/m²). The dipole is unchecked. Where two metals' barriers were calculated to differ by 0.65 eV or more, the measured difference was typically a third of that, so a ranking of metals is the calculation's, and may not hold in real contacts. The 25 electron barriers that were calculated at 0.6 eV or less, with 1.5 eV or more for holes, were 0.5 eV too low on average. About a fifth of the library was added after this comparison: most of its magnets, ordered alloys and semimetals, every crystal of over 24 atoms, and those with Pr, Nd or a noble gas. Eleven electron barriers with those metals, seven of them Cr's, were then 0.77 eV off, or 0.43 without Cr on BN, which was 2.2 eV too low. Three more were stopped unfinished.", "properties": {"electron barrier": {"bar": "missed, with an error in a change of substrate of 0.63 eV, against a bar of 0.40 and 1.31 for predicting no change", "least_change_taken_as_resolved": "0.65 eV"}, "hole barrier": {"bar": "missed, with an error in a change of substrate of 0.80 eV, against a bar of 0.40 and 1.71 for predicting no change", "least_change_taken_as_resolved": "0.8 eV"}}, "failed": {"a barrier's change between two metals on one substrate": "an error of 0.44 eV, against a bar of 0.40 and 0.38 for predicting no change", "work of separation": "an error in a change of 1.04 J/m², against a bar of 0.45 and 0.54 for predicting no change"}}, "known_limit": "Against measurements of liquid metals on crystals with a gap, this method's works of separation did worse than predicting no change. They are those of ideal, clean faces, and can be many times the measured ones, above all on diamond, SiC and nitrides.", "warnings": ["Nothing tests how far the two crystals would react in time, or whether this interface could be grown. Other faces, endings or oxygen contents can give very different values."], "substrate": {"formula": "CaSO4", "space_group": "Cmcm", "lattice_lengths_A": [6.945, 6.18, 6.971], "face": "(001)", "cells_in_the_ending": 1, "outer_planes_before_relaxing": "O, CaSO₂ at 1.2 Å, O at 2.4 Å", "on_the_relaxed_bare_face": "each element's outermost atom lies at a depth of 0.0 Å for O, 1.1 Å for S and 1.2 Å for Ca", "hse06_gap_eV": 8.22, "r2scan_rvv10_gap_without_spin_orbit_coupling_eV": 6.95, "spin_orbit_coupling_included": false, "bare_ionisation_energy_eV": 8.57, "bare_electron_affinity_eV": 0.36}, "film": {"formula": "Ga", "space_group": "Cmce", "lattice_lengths_A": [4.465, 7.564, 4.483], "face": "(001)", "cells_in_the_ending": 1, "outer_planes_before_relaxing": "Ga, Ga at 0.8 Å, Ga at 2.2 Å, Ga at 3.0 Å", "note": "The lattice lengths are the unstrained crystal's, and the bare levels the strained film's.", "bare_work_function_eV": 4.26}, "fit": "5 cells of Ga(001) on 4 of CaSO₄(001), with [100] along [1-10], in 85.8 Å² and 204 atoms; the film is strained by +4.1% and −2.4% in the plane and −0.8% along its normal", "values": {"electron_barrier_eV": 3.6, "hole_barrier_eV": 4.62, "work_of_separation_J_per_m2": 0.27, "shortest_distance_across_A": 2.44, "interface_dipole_eV": 0.3}, "standard_errors": {}, "definitions": {"electron_barrier_eV": "The substrate's conduction edge less the Fermi level.", "hole_barrier_eV": "The Fermi level less the substrate's valence edge.", "work_of_separation_J_per_m2": "The energy to part the interface into two relaxed slabs, with the film still strained.", "shortest_distance_across_A": "The shortest distance between an atom of the substrate and one of the film.", "interface_dipole_eV": "How far joining raises the film's levels against the substrate's, from where a common vacuum level puts them."}, "search": ["the learned potential PET-MAD, with D3's dispersion, relaxed 32 placings, and has a work of separation of 0.37 J/m² for this one", "CaSO₄ ends, before relaxing and in one cell of its face, in O, CaSO₂ at 1.2 Å, O at 2.4 Å", "Ga ends, before relaxing and in one cell of its face, in Ga, Ga at 0.8 Å, Ga at 2.2 Å, Ga at 3.0 Å"], "other_endings": [], "bonding": "shortest distance across 2.44 Å (Ga–O, the film's atom first); contacts within 1.17 times their covalent radii and 0.7 Å of both atoms' shortest: none", "structure": {"cell_A": [[4.648, 0.0, 0.0], [2.16, 18.468, 0.0], [0.0, 0.0, 48.0]], "symbols": "O Ca S O O O O Ca S O O O O Ca S O O O O Ca S O O O O Ca S O O O O Ca S O O O O Ca S O O O O Ca S O O O O Ca S O O O O Ca S O O O O Ca S O O O O Ca S O O O O Ca S O O O O Ca S O O O O Ca S O O O O Ca S O O O O Ca S O O O O Ca S O O O O Ca S O O O O Ca S O O O O Ca S O O O O Ca S O O O O Ca S O O O O Ca S O O O Ga Ga Ga Ga Ga Ga Ga Ga Ga Ga Ga Ga Ga Ga Ga Ga Ga Ga Ga Ga Ga Ga Ga Ga Ga Ga Ga Ga Ga Ga Ga Ga Ga Ga Ga Ga Ga Ga Ga Ga Ga Ga Ga Ga Ga Ga Ga Ga Ga Ga Ga Ga Ga Ga Ga Ga Ga Ga Ga Ga", "substrate_atoms": 144, "positions_from_the_learned_potential_A": [[3.86, 0.87, 7.26], [1.14, 3.93, 8.48], [3.24, 1.57, 8.39], [1.76, 1.45, 8.38], [3.53, 3.03, 8.37], [3.79, 0.96, 9.64], [1.39, 3.66, 10.75], [4.04, 0.69, 11.93], [1.98, 3.0, 11.94], [3.45, 3.14, 11.94], [1.67, 1.56, 11.94], [1.38, 3.67, 13.11], [3.81, 0.95, 14.24], [1.15, 3.93, 15.42], [3.22, 1.61, 15.42], [1.75, 1.47, 15.42], [3.53, 3.05, 15.42], [3.81, 0.95, 16.6], [1.38, 3.67, 17.73], [4.03, 0.69, 18.91], [1.97, 3.01, 18.91], [3.44, 3.15, 18.91], [1.66, 1.57, 18.91], [1.38, 3.67, 20.09], [3.81, 0.95, 21.21], [1.15, 3.94, 22.34], [3.22, 1.6, 22.4], [1.75, 1.46, 22.42], [3.53, 3.05, 22.41], [3.81, 0.94, 23.59], [1.37, 3.62, 24.67], [4.05, 0.69, 25.83], [1.91, 3.02, 25.91], [3.38, 3.17, 26.0], [1.64, 1.56, 25.97], [1.23, 3.73, 27.03], [4.4, 5.49, 7.26], [1.68, 8.55, 8.48], [3.78, 6.18, 8.39], [2.3, 6.07, 8.38], [4.07, 7.65, 8.37], [4.33, 5.58, 9.64], [1.93, 8.28, 10.75], [4.58, 5.3, 11.93], [2.52, 7.62, 11.94], [3.99, 7.76, 11.94], [2.21, 6.17, 11.94], [1.92, 8.29, 13.11], [4.35, 5.56, 14.24], [1.69, 8.54, 15.42], [3.76, 6.22, 15.42], [2.29, 6.09, 15.42], [4.07, 7.67, 15.42], [4.35, 5.56, 16.6], [1.92, 8.29, 17.73], [4.57, 5.31, 18.91], [2.51, 7.63, 18.91], [3.98, 7.77, 18.91], [2.2, 6.19, 18.91], [1.92, 8.29, 20.09], [4.35, 5.56, 21.21], [1.69, 8.55, 22.36], [3.75, 6.23, 22.39], [2.28, 6.08, 22.4], [4.06, 7.67, 22.4], [4.34, 5.56, 23.58], [1.91, 8.25, 24.68], [4.54, 5.35, 25.81], [2.45, 7.62, 25.91], [3.93, 7.76, 25.95], [2.17, 6.16, 25.92], [1.82, 8.29, 27.06], [4.94, 10.11, 7.26], [2.22, 13.17, 8.48], [4.32, 10.8, 8.39], [2.84, 10.69, 8.38], [4.61, 12.26, 8.37], [4.87, 10.19, 9.64], [2.47, 12.89, 10.75], [5.12, 9.92, 11.93], [3.06, 12.24, 11.94], [4.53, 12.37, 11.94], [2.75, 10.79, 11.94], [2.46, 12.9, 13.11], [4.89, 10.18, 14.24], [2.23, 13.16, 15.42], [4.3, 10.84, 15.42], [2.83, 10.7, 15.42], [4.61, 12.28, 15.42], [4.89, 10.18, 16.6], [2.46, 12.9, 17.73], [5.11, 9.92, 18.91], [3.05, 12.24, 18.91], [4.52, 12.38, 18.91], [2.74, 10.8, 18.91], [2.46, 12.9, 20.09], [4.89, 10.18, 21.21], [2.24, 13.15, 22.36], [4.29, 10.84, 22.39], [2.82, 10.7, 22.4], [4.61, 12.29, 22.4], [4.88, 10.18, 23.58], [2.5, 12.85, 24.7], [5.12, 9.89, 25.83], [3.04, 12.24, 25.94], [4.53, 12.35, 25.97], [2.74, 10.79, 25.99], [2.43, 12.97, 27.06], [5.48, 14.72, 7.26], [2.76, 17.78, 8.48], [4.86, 15.42, 8.39], [3.38, 15.3, 8.38], [5.15, 16.88, 8.37], [5.41, 14.81, 9.64], [3.01, 17.51, 10.75], [5.66, 14.54, 11.93], [3.6, 16.85, 11.94], [5.07, 16.99, 11.94], [3.29, 15.41, 11.94], [3.0, 17.52, 13.11], [5.43, 14.8, 14.24], [2.77, 17.78, 15.42], [4.84, 15.46, 15.42], [3.37, 15.32, 15.42], [5.15, 16.9, 15.42], [5.43, 14.8, 16.6], [3.0, 17.52, 17.73], [5.65, 14.54, 18.91], [3.59, 16.86, 18.91], [5.06, 17.0, 18.91], [3.28, 15.42, 18.91], [3.0, 17.52, 20.09], [5.43, 14.8, 21.21], [2.78, 17.77, 22.35], [4.84, 15.46, 22.39], [3.37, 15.32, 22.42], [5.16, 16.9, 22.41], [5.44, 14.79, 23.58], [3.08, 17.52, 24.72], [5.69, 14.46, 25.8], [3.66, 16.86, 25.91], [5.14, 16.96, 25.93], [3.33, 15.42, 25.95], [3.08, 17.57, 27.09], [3.35, 5.92, 40.61], [3.53, 3.4, 40.74], [4.28, 7.59, 38.71], [4.23, 2.62, 38.15], [4.09, 6.14, 36.56], [4.18, 3.81, 35.79], [4.15, 7.5, 34.38], [4.13, 2.45, 33.62], [4.21, 6.31, 32.01], [4.41, 3.9, 31.43], [3.52, 7.15, 29.44], [3.46, 2.26, 29.59], [1.06, 2.23, 40.61], [3.4, 18.18, 40.74], [1.98, 3.9, 38.71], [4.09, 17.39, 38.15], [1.8, 2.44, 36.56], [1.89, 0.11, 35.79], [1.86, 3.81, 34.38], [4.0, 17.23, 33.59], [1.99, 2.65, 32.03], [1.87, 0.24, 31.39], [1.33, 3.46, 29.29], [3.26, 17.05, 29.22], [3.29, 13.31, 40.61], [3.46, 10.79, 40.74], [4.21, 14.98, 38.71], [4.16, 10.01, 38.15], [4.03, 13.52, 36.56], [4.12, 11.2, 35.79], [4.08, 14.89, 34.38], [4.06, 9.83, 33.62], [4.09, 13.73, 32.04], [4.23, 11.31, 31.49], [3.45, 14.56, 29.49], [3.32, 9.66, 29.55], [5.58, 17.0, 40.61], [5.75, 14.49, 40.74], [4.34, 0.2, 38.71], [1.8, 13.7, 38.15], [6.32, 17.22, 36.56], [1.76, 14.89, 35.79], [4.22, 0.12, 34.38], [1.72, 13.52, 33.6], [6.35, 17.39, 32.05], [1.8, 14.99, 31.45], [5.74, 18.22, 29.57], [5.56, 13.28, 29.6], [5.64, 9.61, 40.61], [1.17, 7.1, 40.74], [1.92, 11.29, 38.71], [1.87, 6.31, 38.15], [1.73, 9.83, 36.56], [1.83, 7.5, 35.79], [1.79, 11.2, 34.38], [1.77, 6.14, 33.61], [1.84, 10.03, 32.01], [1.96, 7.61, 31.45], [5.76, 10.79, 29.46], [1.04, 5.96, 29.59]], "relaxed_positions_A": [[3.86, 0.87, 7.26], [1.14, 3.93, 8.48], [3.24, 1.57, 8.39], [1.76, 1.45, 8.38], [3.53, 3.03, 8.37], [3.79, 0.96, 9.64], [1.39, 3.66, 10.75], [4.04, 0.69, 11.93], [1.98, 3.0, 11.94], [3.45, 3.14, 11.94], [1.67, 1.56, 11.94], [1.38, 3.67, 13.11], [3.81, 0.95, 14.24], [1.15, 3.93, 15.42], [3.22, 1.61, 15.42], [1.75, 1.47, 15.42], [3.53, 3.05, 15.42], [3.81, 0.95, 16.6], [1.38, 3.67, 17.73], [4.03, 0.69, 18.91], [1.97, 3.01, 18.91], [3.44, 3.15, 18.91], [1.66, 1.57, 18.91], [1.38, 3.67, 20.09], [3.81, 0.95, 21.21], [1.14, 3.94, 22.37], [3.21, 1.61, 22.4], [1.74, 1.47, 22.39], [3.52, 3.06, 22.39], [3.8, 0.95, 23.59], [1.37, 3.63, 24.64], [4.03, 0.7, 25.89], [1.9, 3.04, 25.89], [3.38, 3.18, 25.95], [1.63, 1.58, 25.94], [1.24, 3.75, 26.99], [4.4, 5.49, 7.26], [1.68, 8.55, 8.48], [3.78, 6.18, 8.39], [2.3, 6.07, 8.38], [4.07, 7.65, 8.37], [4.33, 5.58, 9.64], [1.93, 8.28, 10.75], [4.58, 5.3, 11.93], [2.52, 7.62, 11.94], [3.99, 7.76, 11.94], [2.21, 6.17, 11.94], [1.92, 8.29, 13.11], [4.35, 5.56, 14.24], [1.69, 8.54, 15.42], [3.76, 6.22, 15.42], [2.29, 6.09, 15.42], [4.07, 7.67, 15.42], [4.35, 5.56, 16.6], [1.92, 8.29, 17.73], [4.57, 5.31, 18.91], [2.51, 7.63, 18.91], [3.98, 7.77, 18.91], [2.2, 6.19, 18.91], [1.92, 8.29, 20.09], [4.35, 5.56, 21.21], [1.68, 8.56, 22.39], [3.75, 6.23, 22.39], [2.28, 6.09, 22.38], [4.06, 7.68, 22.39], [4.33, 5.57, 23.58], [1.89, 8.29, 24.67], [4.52, 5.34, 25.86], [2.44, 7.64, 25.89], [3.93, 7.77, 25.91], [2.16, 6.18, 25.88], [1.82, 8.3, 27.04], [4.94, 10.11, 7.26], [2.22, 13.17, 8.48], [4.32, 10.8, 8.39], [2.84, 10.69, 8.38], [4.61, 12.26, 8.37], [4.87, 10.19, 9.64], [2.47, 12.89, 10.75], [5.12, 9.92, 11.93], [3.06, 12.24, 11.94], [4.53, 12.37, 11.94], [2.75, 10.79, 11.94], [2.46, 12.9, 13.11], [4.89, 10.18, 14.24], [2.23, 13.16, 15.42], [4.3, 10.84, 15.42], [2.83, 10.7, 15.42], [4.61, 12.28, 15.42], [4.89, 10.18, 16.6], [2.46, 12.9, 17.73], [5.11, 9.92, 18.91], [3.05, 12.24, 18.91], [4.52, 12.38, 18.91], [2.74, 10.8, 18.91], [2.46, 12.9, 20.09], [4.89, 10.18, 21.21], [2.23, 13.16, 22.38], [4.29, 10.85, 22.39], [2.82, 10.71, 22.38], [4.6, 12.29, 22.39], [4.87, 10.19, 23.58], [2.47, 12.87, 24.67], [5.1, 9.91, 25.89], [3.03, 12.26, 25.91], [4.51, 12.38, 25.93], [2.73, 10.81, 25.95], [2.41, 12.98, 27.03], [5.48, 14.72, 7.26], [2.76, 17.78, 8.48], [4.86, 15.42, 8.39], [3.38, 15.3, 8.38], [5.15, 16.88, 8.37], [5.41, 14.81, 9.64], [3.01, 17.51, 10.75], [5.66, 14.54, 11.93], [3.6, 16.85, 11.94], [5.07, 16.99, 11.94], [3.29, 15.41, 11.94], [3.0, 17.52, 13.11], [5.43, 14.8, 14.24], [2.77, 17.78, 15.42], [4.84, 15.46, 15.42], [3.37, 15.32, 15.42], [5.15, 16.9, 15.42], [5.43, 14.8, 16.6], [3.0, 17.52, 17.73], [5.65, 14.54, 18.91], [3.59, 16.86, 18.91], [5.06, 17.0, 18.91], [3.28, 15.42, 18.91], [3.0, 17.52, 20.09], [5.43, 14.8, 21.21], [2.77, 17.78, 22.38], [4.84, 15.46, 22.39], [3.37, 15.32, 22.4], [5.15, 16.91, 22.4], [5.43, 14.8, 23.58], [3.04, 17.53, 24.68], [5.66, 14.51, 25.85], [3.61, 16.88, 25.88], [5.1, 16.98, 25.89], [3.29, 15.43, 25.91], [3.03, 17.58, 27.04], [3.36, 5.94, 40.65], [3.53, 3.43, 40.77], [4.28, 7.61, 38.75], [4.23, 2.64, 38.19], [4.1, 6.16, 36.6], [4.19, 3.83, 35.83], [4.16, 7.53, 34.42], [4.12, 2.45, 33.65], [4.19, 6.32, 32.1], [4.34, 3.92, 31.52], [3.57, 7.14, 29.54], [3.47, 2.23, 29.64], [1.07, 2.25, 40.65], [3.4, 18.2, 40.77], [1.99, 3.92, 38.75], [4.1, 17.41, 38.19], [1.81, 2.46, 36.6], [1.9, 0.14, 35.83], [1.86, 3.83, 34.42], [3.99, 17.23, 33.61], [1.92, 2.66, 32.13], [1.94, 0.26, 31.5], [1.32, 3.43, 29.53], [3.29, 17.05, 29.41], [3.29, 13.33, 40.65], [3.47, 10.81, 40.77], [4.21, 15.0, 38.75], [4.16, 10.03, 38.19], [4.03, 13.54, 36.6], [4.12, 11.22, 35.83], [4.09, 14.91, 34.42], [4.04, 9.83, 33.63], [4.12, 13.73, 32.11], [4.23, 11.33, 31.55], [3.52, 14.56, 29.57], [3.37, 9.64, 29.62], [5.58, 17.02, 40.65], [5.76, 14.51, 40.77], [4.35, 0.23, 38.75], [1.81, 13.72, 38.19], [6.32, 17.24, 36.6], [1.77, 14.91, 35.83], [4.22, 0.14, 34.42], [1.71, 13.53, 33.62], [6.36, 17.41, 32.12], [1.88, 15.02, 31.52], [5.74, 18.19, 29.62], [5.66, 13.3, 29.68], [5.65, 9.63, 40.65], [1.18, 7.12, 40.77], [1.92, 11.31, 38.75], [1.87, 6.33, 38.19], [1.74, 9.85, 36.6], [1.83, 7.52, 35.83], [1.8, 11.22, 34.42], [1.77, 6.14, 33.62], [1.82, 10.02, 32.1], [1.96, 7.63, 31.51], [5.82, 10.82, 29.58], [1.09, 5.93, 29.65]], "largest_force_eV_per_A": 0.225}, "run_times": ["structure search with the learned potential PET-MAD and D3 (204 atoms): 676 s on 16 vCPUs (AMD EPYC).", "r²SCAN+rVV10 potentials and edges of a bulk crystal in our DFT code (12 atoms): 5 s on 16 vCPUs (AMD EPYC).", "HSE06 band edges of a bulk crystal in our DFT code (12 atoms): 8 s on 16 vCPUs (AMD EPYC).", "r²SCAN+rVV10 relaxation of a slab in our DFT code, 3 runs (60 to 204 atoms): 121 to 2,373 s each on 16 vCPUs (Intel Xeon).", "r²SCAN+rVV10 single point of a slab in our DFT code (204 atoms): 562 s on 60 vCPUs (Intel Xeon).", "r²SCAN+rVV10 single point of a slab in our DFT code, 2 runs (60 to 144 atoms): 79 to 270 s each on 16 vCPUs (Intel Xeon)."]}